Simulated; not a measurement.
{"material": "R3m BaTiO₃(11-20) on Cmc2₁ ZrGeTe₄(010)", "family": "junctions of semiconductors and insulators", "design": {"substrate": "ZrGeTe4", "film": "BaTiO3 R3m", "fit": 1}, "method": "One abrupt interface between two stoichiometric slabs in vacuum, at 0 K, with the film strained to the substrate. Indices are on the axes of each space group's standard setting. Each crystal was relaxed beforehand in r²SCAN+rVV10 in VASP. The learned potential PET-MAD ranked its faces and endings, and with D3 chose the arrangement, and but for magnetic metals and some other magnets set the film's thinning and inner displacements and each slab's far face, which DFT holds as they are. r²SCAN+rVV10 in our DFT code (PAW, 480 eV, dipole correction) relaxed up to 6 Å on each side of the interface, and the same atoms of each slab alone, for up to three pairs of endings. The values are those of the pair with the highest work of separation less the cost of its two cuts, which is the potential's less what the bare slabs gain in DFT. Band edges are those of the unstrained bulk crystals in HSE06, plus any spin–orbit shift from r²SCAN in VASP, lined up by the atoms' potentials in each slab's middle, and followed to the interface along any field there.", "check_against_measurements": {"summary": "The valence offsets were compared with published measurements on 103 pairs, whatever face was measured, and the conduction offsets on 40, many of them derived from measured gaps. They were 0.91 and 0.93 eV off (root mean square). Half of the valence offsets were within 0.38 eV, but 19 missed by over 1 eV, and the worst by 3.9 eV. Sorted afterwards, those with a face that is said to be made neutral by a partly filled plane, or with a warning of a field, did no better than predicting no change, and those with a gap of over 6 eV were about 1.2 eV off. The work and the dipole are unchecked. About a fifth of the library was added after this comparison: most of its magnets, ordered alloys and semimetals, every crystal of over 24 atoms, and those with Pr, Nd or a noble gas.", "properties": {"valence offset": {"bar": "missed, with a mean error in a change of 0.92 eV, against a bar of 0.35 and 1.76 for predicting no change", "least_change_taken_as_resolved": "0.95 eV"}, "conduction offset": {"bar": "missed, with a mean error in a change of 0.70 eV, against a bar of 0.35 and 1.42 for predicting no change", "least_change_taken_as_resolved": "0.95 eV"}}}, "known_limit": "Our DFT code often warns that a k-mesh, which is shifted off Γ, lacks the crystal's symmetry. For 107 bulk crystals with that warning, the HSE06 gaps were within 0.1 eV of VASP's. Its effect on the slabs is untested.", "warnings": ["Spin–orbit coupling may close or invert ZrGeTe₄'s gap, which these edges don't allow for, so they may be out by a few tenths of an eV.", "Nothing tests how far the two crystals would react in time, or whether this interface could be grown. Other faces, endings or oxygen contents can give very different values."], "caution": "Some of these results are doubtful; see the notes after them.", "substrate": {"formula": "ZrGeTe4", "space_group": "Cmc2_1", "lattice_lengths_A": [3.995, 16.255, 11.091], "face": "(010)", "cells_in_the_ending": 1, "outer_planes_before_relaxing": "Te, Te at 1.3 Å, Te at 1.7 Å, Zr at 2.2 Å", "on_the_relaxed_bare_face": "each element's outermost atom lies at a depth of 0.0 Å for Te, 2.2 Å for Zr and 3.4 Å for Ge", "hse06_gap_eV": 0.64, "r2scan_rvv10_gap_without_spin_orbit_coupling_eV": 0.45, "spin_orbit_coupling_included": true, "bare_ionisation_energy_eV": 4.76, "bare_electron_affinity_eV": 4.12}, "film": {"formula": "BaTiO3", "space_group": "R3m", "lattice_lengths_A": [5.654, 5.654, 6.944], "face": "(11-20)", "cells_in_the_ending": 1, "outer_planes_before_relaxing": "O, BaTiO at 1.4 Å, O₂ at 2.8 Å (the cut goes through a plane of O₂, and leaves it partly filled, with O)", "on_the_relaxed_bare_face": "each element's outermost atom lies at a depth of 0.0 Å for O, 1.0 Å for Ba and 1.3 Å for Ti", "note": "The lattice lengths are the unstrained crystal's, and the bare levels the strained film's.", "hse06_gap_eV": 3.67, "r2scan_rvv10_gap_without_spin_orbit_coupling_eV": 2.6, "spin_orbit_coupling_included": true, "bare_ionisation_energy_eV": 7.09, "bare_electron_affinity_eV": 3.43}, "fit": "2 cells of BaTiO₃(11-20) on 1 of ZrGeTe₄(010), with [1-10-1] along [100], in 44.3 Å² and 106 atoms; the film is strained by −0.1% and −2.1% in the plane and +0.9% along its normal", "values": {"valence_offset_eV": -2.6, "conduction_offset_eV": 0.43, "work_of_separation_J_per_m2": 0.42, "shortest_distance_across_A": 2.51, "interface_dipole_eV": -0.26, "alignment": "straddling (type I), with the lower conduction edge in ZrGeTe₄ and the higher valence edge in ZrGeTe₄"}, "standard_errors": {}, "definitions": {"valence_offset_eV": "The film's valence edge less the substrate's.", "conduction_offset_eV": "The film's conduction edge less the substrate's.", "work_of_separation_J_per_m2": "The energy to part the interface into two relaxed slabs, with the film still strained.", "shortest_distance_across_A": "The shortest distance between an atom of the substrate and one of the film.", "interface_dipole_eV": "How far joining raises the film's levels against the substrate's, from where a common vacuum level puts them."}, "search": ["the learned potential PET-MAD, with D3's dispersion, relaxed 32 placings, and has a work of separation of 0.47 J/m² for this one", "ZrGeTe₄ ends, before relaxing and in one cell of its face, in Te, Te at 1.3 Å, Te at 1.7 Å, Zr at 2.2 Å", "BaTiO₃ ends, before relaxing and in one cell of its face, in O, BaTiO at 1.4 Å, O₂ at 2.8 Å (the cut goes through a plane of O₂, and leaves it partly filled, with O)"], "other_endings": [], "bonding": "shortest distance across 2.51 Å (O–Te, the film's atom first); contacts within 1.17 times their covalent radii and 0.7 Å of both atoms' shortest: Ti–Te 2.3 per nm² at 2.98 Å", "structure": {"cell_A": [[3.995, 0.0, 0.0], [0.0, 11.091, 0.0], [0.0, 0.0, 60.48]], "symbols": "Te Te Te Zr Te Ge Ge Te Zr Te Te Te Te Te Te Zr Te Ge Ge Te Zr Te Te Te Te Te Te Zr Te Ge Ge Te Zr Te Te Te O Ba Ti O O O Ba Ti O O O Ba Ti O O O Ba Ti O O O Ba Ti O O O Ba Ti O O O Ba Ti O O O Ba Ti O O O Ba Ti O O O Ba Ti O O O Ba Ti O O O Ba Ti O O O Ba Ti O O O Ba Ti O O", "substrate_atoms": 36, "positions_from_the_learned_potential_A": [[0.01, 10.73, 7.92], [0.0, 2.08, 9.15], [1.99, 8.04, 9.51], [2.0, 0.02, 10.04], [2.0, 4.7, 11.16], [3.99, 7.69, 11.27], [2.0, 2.13, 11.96], [0.0, 10.26, 12.08], [4.0, 5.55, 13.18], [4.0, 2.52, 13.7], [2.0, 7.61, 14.03], [2.0, 5.22, 15.37], [2.0, 10.76, 15.96], [2.0, 2.07, 17.29], [0.0, 8.07, 17.62], [4.0, 0.01, 18.14], [0.0, 4.7, 19.28], [2.0, 7.66, 19.38], [0.0, 2.12, 20.08], [2.0, 10.24, 20.18], [2.0, 5.55, 21.31], [2.0, 2.52, 21.83], [4.0, 7.61, 22.16], [4.0, 5.22, 23.49], [4.0, 10.76, 24.09], [4.0, 2.07, 25.42], [2.0, 8.07, 25.75], [2.0, 11.09, 26.25], [2.0, 4.67, 27.39], [0.0, 7.67, 27.49], [1.99, 2.1, 28.22], [0.0, 10.25, 28.27], [0.0, 5.56, 29.39], [3.99, 2.5, 29.98], [2.0, 7.64, 30.14], [2.0, 5.26, 31.56], [2.02, 3.19, 52.56], [0.04, 1.82, 51.54], [2.06, 4.38, 51.29], [0.01, 4.72, 51.38], [2.02, 3.26, 49.88], [2.01, 6.11, 50.03], [0.06, 4.58, 48.51], [2.11, 7.26, 48.56], [3.99, 1.84, 48.56], [2.02, 6.02, 47.14], [2.02, 3.25, 47.11], [0.05, 1.77, 45.7], [2.08, 4.48, 45.69], [0.0, 4.6, 45.7], [2.02, 3.25, 44.29], [2.02, 6.02, 44.26], [0.05, 4.55, 42.84], [2.08, 7.25, 42.84], [0.0, 1.83, 42.85], [2.02, 6.02, 41.44], [2.02, 3.25, 41.41], [0.05, 1.77, 39.99], [2.08, 4.48, 39.99], [0.0, 4.6, 39.99], [2.02, 3.22, 38.62], [2.02, 5.99, 38.51], [0.07, 4.57, 37.2], [2.12, 7.26, 37.11], [3.98, 1.83, 37.13], [1.99, 6.11, 35.62], [2.01, 3.27, 35.83], [0.05, 1.83, 34.09], [2.11, 4.43, 34.46], [3.98, 4.66, 34.4], [2.01, 3.23, 33.1], [2.02, 8.73, 52.56], [0.04, 7.37, 51.54], [2.06, 9.93, 51.29], [0.01, 10.27, 51.38], [2.02, 8.81, 49.88], [2.01, 0.56, 50.03], [0.06, 10.12, 48.51], [2.11, 1.72, 48.56], [3.99, 7.38, 48.56], [2.02, 0.48, 47.14], [2.02, 8.8, 47.11], [0.05, 7.32, 45.7], [2.08, 10.02, 45.69], [0.0, 10.15, 45.7], [2.02, 8.8, 44.29], [2.02, 0.48, 44.26], [0.05, 10.09, 42.84], [2.08, 1.7, 42.84], [0.0, 7.38, 42.85], [2.02, 0.48, 41.44], [2.02, 8.8, 41.41], [0.05, 7.32, 39.99], [2.08, 10.02, 39.99], [0.0, 10.15, 39.99], [2.02, 8.76, 38.62], [2.02, 0.44, 38.52], [0.06, 10.11, 37.19], [2.12, 1.71, 37.12], [3.98, 7.37, 37.13], [2.01, 0.59, 35.63], [2.02, 8.81, 35.84], [0.05, 7.36, 33.99], [2.06, 9.95, 34.44], [0.01, 10.27, 34.35], [2.02, 8.79, 33.14]], "relaxed_positions_A": [[0.01, 10.73, 7.92], [0.0, 2.08, 9.15], [1.99, 8.04, 9.51], [2.0, 0.02, 10.04], [2.0, 4.7, 11.16], [3.99, 7.69, 11.27], [2.0, 2.13, 11.96], [0.0, 10.26, 12.08], [4.0, 5.55, 13.18], [4.0, 2.52, 13.7], [2.0, 7.61, 14.03], [2.0, 5.22, 15.37], [2.0, 10.76, 15.96], [2.0, 2.07, 17.29], [0.0, 8.07, 17.62], [4.0, 0.01, 18.14], [0.0, 4.7, 19.28], [2.0, 7.66, 19.38], [0.0, 2.12, 20.08], [2.0, 10.24, 20.18], [2.0, 5.55, 21.31], [2.0, 2.52, 21.83], [4.0, 7.61, 22.16], [4.0, 5.22, 23.49], [4.0, 10.76, 24.09], [4.0, 2.07, 25.42], [2.0, 8.07, 25.75], [2.0, 11.09, 26.27], [2.0, 4.66, 27.42], [-0.0, 7.65, 27.5], [2.0, 2.09, 28.26], [-0.0, 10.23, 28.29], [-0.0, 5.56, 29.43], [3.99, 2.49, 30.03], [1.99, 7.64, 30.14], [1.99, 5.27, 31.62], [2.03, 3.19, 52.58], [0.05, 1.83, 51.56], [2.06, 4.39, 51.31], [0.02, 4.72, 51.4], [2.03, 3.27, 49.9], [2.02, 6.11, 50.05], [0.06, 4.58, 48.53], [2.11, 7.26, 48.58], [3.99, 1.84, 48.58], [2.02, 6.03, 47.16], [2.02, 3.25, 47.13], [0.06, 1.78, 45.72], [2.09, 4.48, 45.72], [0.01, 4.6, 45.72], [2.02, 3.25, 44.31], [2.02, 6.03, 44.28], [0.06, 4.55, 42.86], [2.09, 7.25, 42.86], [0.01, 1.83, 42.87], [2.02, 6.03, 41.46], [2.02, 3.25, 41.43], [0.06, 1.78, 40.01], [2.09, 4.48, 40.01], [0.01, 4.6, 40.01], [2.02, 3.22, 38.63], [2.02, 5.99, 38.54], [0.06, 4.57, 37.22], [2.12, 7.27, 37.15], [3.99, 1.83, 37.16], [2.0, 6.1, 35.66], [2.02, 3.26, 35.84], [0.05, 1.84, 34.14], [2.1, 4.44, 34.49], [3.99, 4.66, 34.44], [2.02, 3.24, 33.11], [2.03, 8.73, 52.58], [0.05, 7.37, 51.56], [2.06, 9.93, 51.31], [0.02, 10.27, 51.4], [2.03, 8.81, 49.9], [2.02, 0.56, 50.05], [0.06, 10.12, 48.53], [2.11, 1.72, 48.58], [3.99, 7.38, 48.58], [2.02, 0.48, 47.16], [2.02, 8.8, 47.13], [0.06, 7.32, 45.72], [2.09, 10.02, 45.72], [0.01, 10.15, 45.72], [2.02, 8.8, 44.31], [2.02, 0.48, 44.28], [0.06, 10.09, 42.86], [2.09, 1.71, 42.86], [0.01, 7.38, 42.87], [2.02, 0.48, 41.46], [2.02, 8.8, 41.43], [0.06, 7.32, 40.01], [2.09, 10.02, 40.01], [0.01, 10.15, 40.01], [2.02, 8.76, 38.63], [2.02, 0.44, 38.55], [0.06, 10.12, 37.2], [2.12, 1.71, 37.15], [3.98, 7.37, 37.15], [2.02, 0.58, 35.66], [2.02, 8.81, 35.85], [0.04, 7.37, 34.07], [2.05, 9.95, 34.45], [0.02, 10.27, 34.38], [2.03, 8.78, 33.16]], "largest_force_eV_per_A": 0.021}, "notes_on_the_results": {"warnings": ["BaTiO₃'s bare levels, and so the dipole, are those of its partly filled plane, and may be far from a real surface's. So may the line-up, where the crystals hardly bond."]}, "run_times": ["structure search with the learned potential PET-MAD and D3 (106 atoms): 436 s on 16 vCPUs (AMD EPYC).", "r²SCAN+rVV10 potentials and edges of a bulk crystal in our DFT code, 2 runs (5 to 12 atoms): 8 to 12 s each on 16 vCPUs (AMD EPYC, Intel Xeon).", "HSE06 band edges of a bulk crystal in our DFT code, 2 runs (5 to 12 atoms): 6 to 29 s each on 16 vCPUs (AMD EPYC).", "r²SCAN+rVV10 relaxation of a slab in our DFT code, 3 runs (36 to 106 atoms): 42 to 422 s each on 16 vCPUs (AMD EPYC, Intel Xeon).", "r²SCAN+rVV10 single point of a slab in our DFT code, 3 runs (36 to 106 atoms): 29 to 387 s each on 16 vCPUs (AMD EPYC, Intel Xeon)."]}